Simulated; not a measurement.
{"property": "energy of slip along a plane", "host": "AlN", "host_structure": "wurtzite", "slip": "slip by 1/3[-1 2 -1 0] on (1 0 -1 0)", "condition": "−3% of normal strain", "series": ["The slip by 1/3[-1 2 -1 0] on (1 0 -1 0) in wurtzite AlN, by normal strain"], "definition": "It's the generalised stacking-fault energy: the excess over the perfect crystal, for each unit of area, as the crystal above a plane slips on that below. Its highest value is the unstable fault energy, and isn't a dislocation's Peierls barrier. On the straight path the atoms and the cell relax only along the normal. Its second half mirrors its first. No atom relaxes along the vector, and the plane keeps its smallest cell, so a lower route may exist. Where the plane has unlike gaps between its layers of atoms, the curve is for one of them, which the structure shows. The strain lies along the normal, with the plane's lattice held. Every functional's energy is at r²SCAN's constant normal stress, and counts the work done against that, which is most of the strain's effect, so their agreement on it says little.", "method": "r²SCAN, with plane waves and PAW, in a leaning periodic cell of 32 atoms with no vacuum, and one slip plane in its 21 Å. The learned potential PET-MAD mapped 121 shifts, up to 1.1 Å to either side of the straight path, in the unstrained neutral crystal. It found no route over 4% lower, and r²SCAN's top fell by under 2% when it was shaken and freed sideways. The plane waves faded out smoothly about a cutoff of 510 eV, with Gaussian smearing of 0.05 eV, and energies are taken to zero width. It was relaxed on 9×6×1 (generalised) k-points, and its energy is on 15×9×1 (generalised). The DFT code's search for lower electronic states ran on each final structure, and included magnetic ones. HSE06, PBEsol and LDA repeated the highest points as single points on r²SCAN's structures, at 480, 480 and 480 eV. The structures were scaled by 1.002 for PBEsol and 0.994 for LDA, which brings the pure host to that functional's own volume. HSE06 took the coarser mesh, and its energies add r²SCAN's change from that to the finer one. There is no spin–orbit coupling, and no vibration or temperature. Neighbours are listed out to 2.30 Å, or to 1.22 times the nearest one's distance if that is more.", "known_errors": "The energy of slip hasn't been checked against measurements. Cells half as long again moved six curves' tops by 0.3% on average. A search on a wider grid, with about four times the points, found no lower unbroken path for any of 20 curves drawn at random. The effect of strain or of carriers hasn't been checked against measurements.", "geometry_r2SCAN": {"vector_in_the_printed_cells_ang": [-3.107, 0.0, 0.0], "its_length_ang": 3.107, "gap_between_the_atomic_planes_ang": 1.75}, "straight_path": {"highest_energy_mJ_per_m2": {"r2SCAN": 3019, "HSE06": 3009, "PBEsol": 2710, "LDA": 2808}, "agreement": "The methods agree on the sign. They span 309, or 11% of their mean size.", "its_share_of_the_vector": 0.5, "steepest_slope_r2SCAN_GPa": 31.04, "curve_r2SCAN": {"share_of_the_vector": [0.083, 0.167, 0.25, 0.333, 0.417, 0.5], "energy_mJ_per_m2": [176, 676, 1407, 2193, 2796, 3019], "restoring_stress_GPa": [13.4, 24.64, 30.74, 28.39, 16.82, 0.0], "expansion_along_the_normal_ang": [0.01, 0.04, 0.09, 0.14, 0.18, 0.2], "gap_on_the_mesh_eV": [5.46, 5.23, 4.91, 4.64, 4.46, 4.4], "shortest_distance_across_the_plane_ang": ["Al–N 1.88", "Al–N 1.92", "Al–N 2.00", "Al–N 2.11", "N–Al 2.27", "Al–N 2.43"]}, "at_the_highest_point_r2SCAN": {"on_the_coarser_mesh_mJ_per_m2": 3019, "nearest_inequivalent_atoms": [{"element": "Al", "height_ang": -3.59, "neighbours_ang": "1 N at 1.849, 2 N at 1.871, 1 N at 1.887", "bader_charge_e": 2.5}, {"element": "N", "height_ang": -3.58, "neighbours_ang": "1 Al at 1.857, 2 Al at 1.873, 1 Al at 1.887", "bader_charge_e": -2.51}, {"element": "N", "height_ang": -1.84, "neighbours_ang": "1 Al at 1.849, 1 Al at 1.887, 2 Al at 1.910", "bader_charge_e": -2.49}, {"element": "Al", "height_ang": -1.82, "neighbours_ang": "1 N at 1.857, 1 N at 1.887, 2 N at 1.921", "bader_charge_e": 2.49}, {"element": "Al", "height_ang": -0.9, "neighbours_ang": "1 N at 1.887, 2 N at 1.910", "bader_charge_e": 2.48}, {"element": "N", "height_ang": -0.87, "neighbours_ang": "1 Al at 1.887, 2 Al at 1.921", "bader_charge_e": -2.48}], "cell_ang": [[3.107, 0.0, 0.0], [0.0, 4.979, 0.0], [-1.554, 0.0, 21.077]], "atoms_ang": ["Al 0.000 0.005 0.779", "N 0.000 3.097 0.786", "N 1.554 0.607 1.628", "Al 1.554 2.494 1.635", "Al 1.554 0.005 3.390", "N 1.554 3.097 3.395", "N 0.000 0.607 4.241", "Al 0.000 2.494 4.245", "Al 0.000 0.005 6.003", "N 0.000 3.097 6.002", "N 1.554 0.607 6.859", "Al 1.554 2.494 6.854", "Al 1.554 0.005 8.616", "N 1.554 3.097 8.602", "N 0.000 0.607 9.573", "Al 0.000 2.494 9.536", "Al 1.554 0.005 11.345", "N 1.554 3.097 11.308", "N 0.000 0.607 12.279", "Al 0.000 2.494 12.265", "Al 0.000 0.005 14.027", "N 0.000 3.097 14.022", "N 1.554 0.607 14.879", "Al 1.554 2.494 14.877", "Al 1.554 0.005 16.636", "N 1.554 3.097 16.639", "N 0.000 0.607 17.485", "Al 0.000 2.494 17.491", "Al 0.000 0.005 19.246", "N 0.000 3.097 19.253", "N 1.554 0.607 20.095", "Al 1.554 2.494 20.102"]}}, "perfect_crystal_r2SCAN": {"space_group": "P6_3mc (186)", "unstrained_cell_to_which_the_indices_refer": {"a_ang": 3.107, "b_ang": 3.107, "c_ang": 4.979, "alpha": 90.0, "beta": 90.0, "gamma": 120.0}, "bulk_modulus_at_fixed_shape_and_sites_GPa": 211, "unstrained_gap_eV": 4.91, "stress_xx_yy_zz_GPa_tension_positive": [-4.8, -3.3, -12.7], "atoms": [{"element": "Al", "neighbours_ang": "1 N at 1.862, 2 N at 1.870, 1 N at 1.887", "bader_charge_e": 2.5}, {"element": "N", "neighbours_ang": "1 Al at 1.862, 2 Al at 1.870, 1 Al at 1.887", "bader_charge_e": -2.5}]}, "run_times": ["r²SCAN relaxation of the perfect crystal, in the DFT code (4 atoms): 10 s on 8 vCPUs (AMD EPYC).", "a search of paths of slip on the learned potential PET-MAD (20 atoms): 26 s on 16 vCPUs (AMD EPYC).", "r²SCAN single points of the perfect crystal, in the DFT code (32 atoms): 54 s on 8 vCPUs (Intel Xeon).", "r²SCAN relaxations and single points along a slip, in the DFT code, 7 runs (32 atoms): 88 to 152 s each on 16 vCPUs (AMD EPYC, Intel Xeon).", "HSE06 single points on r²SCAN's structures, in the DFT code (32 atoms): 266 s on 16 vCPUs (Intel Xeon Platinum 8488C).", "PBEsol search for the perfect crystal's volume, in the DFT code (4 atoms): 4 s on 8 vCPUs (AMD EPYC).", "PBEsol single points on r²SCAN's structures, in the DFT code (32 atoms): 47 s on 16 vCPUs (Intel Xeon).", "LDA search for the perfect crystal's volume, in the DFT code (4 atoms): 4 s on 8 vCPUs (AMD EPYC).", "LDA single points on r²SCAN's structures, in the DFT code (32 atoms): 29 s on 16 vCPUs (AMD EPYC)."]}